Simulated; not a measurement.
{"material": "I4/mmm TiAl₃(112) on P-3m1 La₂O₃(01-11)", "family": "metals on semiconductors and insulators", "design": {"substrate": "La2O3", "film": "TiAl3", "fit": 1}, "method": "One abrupt interface between two stoichiometric slabs in vacuum, at 0 K, with the film strained to the substrate. Indices are on the axes of each space group's standard setting. Each crystal was relaxed beforehand in r²SCAN+rVV10 in VASP. The learned potential PET-MAD ranked its faces and endings, and with D3 chose the arrangement, and but for magnetic metals and some other magnets set the film's thinning and inner displacements and each slab's far face, which DFT holds as they are. r²SCAN+rVV10 in our DFT code (PAW, 480 eV, dipole correction) relaxed up to 6 Å on each side of the interface, and the same atoms of each slab alone, for up to three pairs of endings. The values are those of the pair with the highest work of separation less the cost of its two cuts, which is the potential's less what the bare slabs gain in DFT. Band edges are those of the unstrained bulk crystals in HSE06, plus any spin–orbit shift from r²SCAN in VASP, lined up by the atoms' potentials in each slab's middle, and followed to the interface along any field there.", "check_against_measurements": {"summary": "The barriers were compared with published measurements on 249 pairs, whatever face was measured and with a pair's two barriers related by its measured gap, and were 0.45 eV off for electrons and 0.53 for holes (root mean square), with the largest misses on wide gaps. Their differences between two substrates under one metal beat predicting none, though for electrons only narrowly without the gaps of over 5 eV, but those between two metals on one substrate didn't: they were 0.44 eV off against 0.38, though 70% of those measured at 0.2 eV or more had the right sign. The works were compared with those of 62 pairs, mostly from liquid drops on ceramics or glass and then raised by 28% (the median by which the solid metals' calculated surface energies exceed their liquids' measured surface tensions), and were 0.76 J/m² too high on average, most of all on nitrides, SiC and diamond, and their differences were worse than predicting none (1.04 against 0.54 J/m²). The dipole is unchecked. Where two metals' barriers were calculated to differ by 0.65 eV or more, the measured difference was typically a third of that, so a ranking of metals is the calculation's, and may not hold in real contacts. The 25 electron barriers that were calculated at 0.6 eV or less, with 1.5 eV or more for holes, were 0.5 eV too low on average. About a fifth of the library was added after this comparison: most of its magnets, ordered alloys and semimetals, every crystal of over 24 atoms, and those with Pr, Nd or a noble gas. Eleven electron barriers with those metals, seven of them Cr's, were then 0.77 eV off, or 0.43 without Cr on BN, which was 2.2 eV too low. Three more were stopped unfinished.", "properties": {"electron barrier": {"bar": "missed, with an error in a change of substrate of 0.63 eV, against a bar of 0.40 and 1.31 for predicting no change", "least_change_taken_as_resolved": "0.65 eV"}, "hole barrier": {"bar": "missed, with an error in a change of substrate of 0.80 eV, against a bar of 0.40 and 1.71 for predicting no change", "least_change_taken_as_resolved": "0.8 eV"}}, "failed": {"a barrier's change between two metals on one substrate": "an error of 0.44 eV, against a bar of 0.40 and 0.38 for predicting no change", "work of separation": "an error in a change of 1.04 J/m², against a bar of 0.45 and 0.54 for predicting no change"}}, "known_limit": "Against measurements of liquid metals on crystals with a gap, this method's works of separation did worse than predicting no change. They are those of ideal, clean faces, and can be many times the measured ones, above all on diamond, SiC and nitrides.", "warnings": ["Nothing tests how far the two crystals would react in time, or whether this interface could be grown. Other faces, endings or oxygen contents can give very different values."], "substrate": {"formula": "La2O3", "space_group": "P-3m1", "lattice_lengths_A": [3.924, 3.924, 6.077], "face": "(01-11)", "cells_in_the_ending": 1, "outer_planes_before_relaxing": "O, LaO at 0.8 Å, La at 1.2 Å, O at 1.9 Å", "on_the_relaxed_bare_face": "each element's outermost atom lies at a depth of 0.0 Å for O and 0.6 Å for La", "hse06_gap_eV": 5.27, "r2scan_rvv10_gap_without_spin_orbit_coupling_eV": 4.18, "spin_orbit_coupling_included": true, "bare_ionisation_energy_eV": 5.92, "bare_electron_affinity_eV": 0.65}, "film": {"formula": "TiAl3", "space_group": "I4/mmm", "lattice_lengths_A": [3.816, 3.816, 8.548], "face": "(112)", "cells_in_the_ending": 1, "outer_planes_before_relaxing": "TiAl₃, TiAl₃ at 2.3 Å", "on_the_relaxed_bare_face": "each element's outermost atom lies at a depth of 0.0 Å for Al and 0.2 Å for Ti", "note": "The lattice lengths are the unstrained crystal's, and the bare levels the strained film's.", "bare_work_function_eV": 4.21}, "fit": "3 cells of TiAl₃(112) on 3 of La₂O₃(01-11), with [1-31] along [1-213], in 82.0 Å² and 177 atoms; the film is strained by +2.7% and −2.5% in the plane and +0.0% along its normal", "values": {"electron_barrier_eV": 1.48, "hole_barrier_eV": 3.79, "work_of_separation_J_per_m2": 1.3, "shortest_distance_across_A": 1.85, "interface_dipole_eV": 2.08}, "standard_errors": {}, "definitions": {"electron_barrier_eV": "The substrate's conduction edge less the Fermi level.", "hole_barrier_eV": "The Fermi level less the substrate's valence edge.", "work_of_separation_J_per_m2": "The energy to part the interface into two relaxed slabs, with the film still strained.", "shortest_distance_across_A": "The shortest distance between an atom of the substrate and one of the film.", "interface_dipole_eV": "How far joining raises the film's levels against the substrate's, from where a common vacuum level puts them."}, "search": ["the learned potential PET-MAD, with D3's dispersion, relaxed 32 placings, and has a work of separation of 1.37 J/m² for this one", "La₂O₃ ends, before relaxing and in one cell of its face, in O, LaO at 0.8 Å, La at 1.2 Å, O at 1.9 Å", "TiAl₃ ends, before relaxing and in one cell of its face, in TiAl₃, TiAl₃ at 2.3 Å"], "other_endings": [], "bonding": "shortest distance across 1.85 Å (Al–O, the film's atom first); contacts within 1.17 times their covalent radii and 0.7 Å of both atoms' shortest: Al–O 2.4 per nm² at 1.85–1.99 Å, Ti–O 2.4 per nm² at 1.92–2.03 Å, Al–La 7.3 per nm² at 3.25–3.76 Å, Ti–La 1.2 per nm² at 3.86 Å", "structure": {"cell_A": [[-1.962, 6.963, 0.0], [-11.772, 0.0, 0.0], [0.0, 0.0, 48.0]], "symbols": "O La O La O O La O La O O La O La O O La O La O O La O La O O La O La O O La O La O O La O La O O La O La O O La O La O O La O La O O La O La O O La O La O O La O La O O La O La O O La O La O O La O La O O La O La O O La O La O O La O La O O La O La O Ti Al Al Al Ti Al Al Al Ti Al Al Al Ti Al Al Al Ti Al Al Al Ti Al Al Al Ti Al Al Al Ti Al Al Al Ti Al Al Al Ti Al Al Al Ti Al Al Al Ti Al Al Al Ti Al Al Al Ti Al Al Al Ti Al Al Al Ti Al Al Al Ti Al Al Al Ti Al Al Al", "substrate_atoms": 105, "positions_from_the_learned_potential_A": [[-5.89, 5.97, 7.4], [-3.93, 4.84, 7.98], [-5.88, 2.83, 8.41], [-3.93, 1.05, 8.54], [-7.85, 6.9, 9.19], [-3.92, 4.35, 10.26], [-5.89, 3.18, 10.88], [-3.93, 1.31, 11.09], [-3.92, 6.43, 11.47], [-5.88, 5.31, 12.11], [-5.89, 2.65, 13.21], [-3.92, 1.53, 13.87], [-3.92, 6.63, 14.14], [-5.89, 4.78, 14.4], [-3.92, 3.65, 15.06], [-3.92, 0.99, 16.17], [-3.92, 6.83, 16.84], [-5.89, 4.98, 17.1], [-3.92, 3.12, 17.36], [-5.89, 1.99, 18.03], [-3.92, 6.3, 19.14], [-5.89, 5.17, 19.81], [-3.92, 3.32, 20.07], [-5.89, 1.46, 20.33], [-3.92, 0.34, 21.0], [-5.88, 4.58, 22.12], [-3.92, 3.49, 22.82], [-5.87, 1.68, 23.29], [-5.88, 6.73, 23.29], [-3.93, 5.56, 23.96], [-3.95, 3.12, 25.32], [-5.87, 1.84, 25.73], [-7.83, 0.13, 25.75], [-3.83, 5.27, 26.26], [-6.02, 4.57, 27.68], [-1.96, 5.97, 7.4], [-11.78, 4.84, 7.98], [-1.96, 2.83, 8.41], [-11.77, 1.05, 8.54], [-3.92, 6.9, 9.19], [-11.77, 4.35, 10.26], [-1.96, 3.18, 10.88], [-11.77, 1.31, 11.09], [-11.77, 6.43, 11.47], [-1.96, 5.31, 12.11], [-1.96, 2.65, 13.21], [-11.77, 1.53, 13.87], [-11.77, 6.63, 14.14], [-1.96, 4.78, 14.4], [-11.77, 3.65, 15.06], [-11.77, 0.99, 16.17], [-11.77, 6.83, 16.84], [-1.96, 4.98, 17.1], [-11.77, 3.12, 17.36], [-1.96, 1.99, 18.03], [-11.77, 6.3, 19.14], [-1.96, 5.17, 19.81], [-11.77, 3.32, 20.07], [-1.96, 1.46, 20.33], [-11.77, 0.34, 21.0], [-1.98, 4.6, 22.12], [-11.77, 3.49, 22.77], [-2.0, 1.68, 23.24], [-1.99, 6.74, 23.29], [-11.78, 5.61, 23.9], [-11.75, 3.03, 25.11], [-1.94, 1.87, 25.78], [-3.98, 0.07, 25.69], [-11.75, 5.26, 26.17], [-1.71, 3.92, 27.1], [-9.81, 5.97, 7.4], [-7.85, 4.84, 7.98], [-9.81, 2.83, 8.41], [-7.85, 1.05, 8.54], [-11.77, 6.9, 9.19], [-7.85, 4.35, 10.26], [-9.81, 3.18, 10.88], [-7.85, 1.31, 11.09], [-7.85, 6.43, 11.47], [-9.81, 5.31, 12.11], [-9.81, 2.65, 13.21], [-7.85, 1.53, 13.87], [-7.85, 6.63, 14.14], [-9.81, 4.78, 14.4], [-7.85, 3.65, 15.06], [-7.85, 0.99, 16.17], [-7.85, 6.83, 16.84], [-9.81, 4.98, 17.1], [-7.85, 3.12, 17.36], [-9.81, 1.99, 18.03], [-7.85, 6.3, 19.14], [-9.81, 5.17, 19.81], [-7.85, 3.32, 20.07], [-9.81, 1.46, 20.33], [-7.85, 0.34, 21.0], [-9.81, 4.6, 22.11], [-7.85, 3.51, 22.82], [-9.74, 1.71, 23.26], [-9.82, 6.76, 23.27], [-7.88, 5.6, 23.94], [-7.75, 3.16, 25.27], [-9.77, 1.96, 25.76], [-2.07, 6.9, 25.74], [-7.9, 5.33, 26.24], [-9.89, 4.06, 26.99], [-9.67, 5.11, 40.49], [-10.78, 2.7, 40.6], [-7.95, 2.74, 40.56], [-6.72, 5.03, 40.55], [-12.27, 3.37, 38.32], [-10.99, 5.71, 38.25], [-8.03, 5.7, 38.28], [-9.32, 3.38, 38.29], [-7.71, 4.0, 36.01], [-9.02, 1.68, 36.01], [-10.66, 4.0, 36.01], [-9.34, 6.32, 36.01], [-10.33, 2.34, 33.73], [-9.02, 4.66, 33.73], [-8.7, 0.02, 33.72], [-11.95, 4.66, 33.73], [-10.35, 5.28, 31.44], [-11.64, 2.97, 31.36], [-8.73, 2.97, 31.35], [-7.35, 5.24, 31.49], [-8.33, 1.16, 29.2], [-7.01, 3.47, 28.98], [-8.72, 5.89, 29.41], [-9.89, 3.56, 28.77], [-0.51, 0.47, 40.49], [-3.59, 5.02, 40.6], [-12.53, 5.07, 40.56], [-9.33, 0.38, 40.55], [-5.07, 5.69, 38.32], [-1.83, 1.07, 38.25], [-10.65, 1.06, 38.28], [-2.12, 5.7, 38.29], [-12.29, 6.32, 36.01], [-1.83, 4.0, 36.01], [-3.47, 6.32, 36.01], [-11.96, 1.68, 36.01], [-3.13, 4.66, 33.73], [-11.64, 0.02, 33.73], [-1.5, 2.34, 33.72], [-2.8, 0.02, 33.73], [-1.17, 0.64, 31.47], [-4.46, 5.27, 31.52], [-1.54, 5.26, 31.5], [-10.01, 0.67, 31.45], [-1.38, 3.6, 28.92], [-11.89, 5.98, 29.32], [-11.36, 1.36, 29.1], [-2.93, 5.96, 29.34], [-5.09, 2.79, 40.49], [-6.2, 0.37, 40.6], [-3.37, 0.42, 40.56], [-2.14, 2.71, 40.55], [-7.69, 1.05, 38.32], [-6.41, 3.39, 38.25], [-3.46, 3.38, 38.28], [-4.74, 1.06, 38.29], [-3.14, 1.68, 36.01], [-6.41, 6.32, 36.01], [-6.08, 1.68, 36.01], [-4.76, 4.0, 36.01], [-5.75, 0.02, 33.73], [-4.44, 2.34, 33.73], [-6.08, 4.66, 33.72], [-7.37, 2.34, 33.73], [-5.76, 2.95, 31.43], [-7.07, 0.64, 31.49], [-4.15, 0.64, 31.44], [-2.79, 2.93, 31.49], [-5.75, 5.81, 29.22], [-2.55, 1.21, 29.12], [-4.12, 3.52, 29.35], [-5.47, 1.19, 29.17]], "relaxed_positions_A": [[-5.89, 5.97, 7.4], [-3.93, 4.84, 7.98], [-5.88, 2.83, 8.41], [-3.93, 1.05, 8.54], [-7.85, 6.9, 9.19], [-3.92, 4.35, 10.26], [-5.89, 3.18, 10.88], [-3.93, 1.31, 11.09], [-3.92, 6.43, 11.47], [-5.88, 5.31, 12.11], [-5.89, 2.65, 13.21], [-3.92, 1.53, 13.87], [-3.92, 6.63, 14.14], [-5.89, 4.78, 14.4], [-3.92, 3.65, 15.06], [-3.92, 0.99, 16.17], [-3.92, 6.83, 16.84], [-5.89, 4.98, 17.1], [-3.92, 3.12, 17.36], [-5.89, 1.99, 18.03], [-3.92, 6.3, 19.14], [-5.89, 5.17, 19.81], [-3.92, 3.32, 20.07], [-5.89, 1.46, 20.33], [-3.92, 0.34, 21.0], [-5.88, 4.57, 22.1], [-3.94, 3.46, 22.85], [-5.88, 1.65, 23.19], [-5.9, 6.72, 23.32], [-3.94, 5.55, 24.0], [-3.96, 3.06, 25.3], [-5.88, 1.81, 25.86], [-7.83, 0.08, 25.74], [-3.79, 5.17, 26.31], [-5.96, 4.51, 27.6], [-1.96, 5.97, 7.4], [-11.78, 4.84, 7.98], [-1.96, 2.83, 8.41], [-11.77, 1.05, 8.54], [-3.92, 6.9, 9.19], [-11.77, 4.35, 10.26], [-1.96, 3.18, 10.88], [-11.77, 1.31, 11.09], [-11.77, 6.43, 11.47], [-1.96, 5.31, 12.11], [-1.96, 2.65, 13.21], [-11.77, 1.53, 13.87], [-11.77, 6.63, 14.14], [-1.96, 4.78, 14.4], [-11.77, 3.65, 15.06], [-11.77, 0.99, 16.17], [-11.77, 6.83, 16.84], [-1.96, 4.98, 17.1], [-11.77, 3.12, 17.36], [-1.96, 1.99, 18.03], [-11.77, 6.3, 19.14], [-1.96, 5.17, 19.81], [-11.77, 3.32, 20.07], [-1.96, 1.46, 20.33], [-11.77, 0.34, 21.0], [-1.99, 4.57, 22.1], [-11.77, 3.46, 22.79], [-2.0, 1.63, 23.2], [-1.99, 6.72, 23.32], [-11.78, 5.57, 23.91], [-11.75, 2.96, 25.1], [-1.93, 1.83, 25.82], [-4.09, 0.08, 25.7], [-11.75, 5.21, 26.2], [-1.74, 3.86, 27.08], [-9.81, 5.97, 7.4], [-7.85, 4.84, 7.98], [-9.81, 2.83, 8.41], [-7.85, 1.05, 8.54], [-11.77, 6.9, 9.19], [-7.85, 4.35, 10.26], [-9.81, 3.18, 10.88], [-7.85, 1.31, 11.09], [-7.85, 6.43, 11.47], [-9.81, 5.31, 12.11], [-9.81, 2.65, 13.21], [-7.85, 1.53, 13.87], [-7.85, 6.63, 14.14], [-9.81, 4.78, 14.4], [-7.85, 3.65, 15.06], [-7.85, 0.99, 16.17], [-7.85, 6.83, 16.84], [-9.81, 4.98, 17.1], [-7.85, 3.12, 17.36], [-9.81, 1.99, 18.03], [-7.85, 6.3, 19.14], [-9.81, 5.17, 19.81], [-7.85, 3.32, 20.07], [-9.81, 1.46, 20.33], [-7.85, 0.34, 21.0], [-9.81, 4.56, 22.08], [-7.84, 3.47, 22.82], [-9.75, 1.66, 23.21], [-9.81, 6.74, 23.29], [-7.88, 5.55, 23.94], [-7.76, 3.07, 25.23], [-9.76, 1.91, 25.8], [-2.02, 6.87, 25.74], [-7.89, 5.26, 26.26], [-9.88, 4.01, 27.0], [-9.59, 5.08, 40.56], [-10.71, 2.67, 40.67], [-7.88, 2.71, 40.63], [-6.65, 5.0, 40.62], [-12.2, 3.34, 38.39], [-10.92, 5.68, 38.32], [-7.96, 5.67, 38.35], [-9.25, 3.35, 38.36], [-7.64, 3.97, 36.08], [-8.95, 1.65, 36.08], [-10.59, 3.97, 36.07], [-9.27, 6.29, 36.08], [-10.25, 2.31, 33.8], [-8.95, 4.63, 33.79], [-8.62, -0.01, 33.79], [-11.88, 4.63, 33.8], [-10.28, 5.25, 31.49], [-11.6, 2.95, 31.44], [-8.66, 2.96, 31.38], [-7.3, 5.22, 31.58], [-8.26, 1.15, 29.27], [-6.98, 3.46, 28.95], [-8.59, 5.83, 29.45], [-9.89, 3.57, 28.8], [-0.44, 0.44, 40.56], [-3.51, 4.99, 40.67], [-12.46, 5.04, 40.63], [-9.26, 0.36, 40.62], [-5.0, 5.66, 38.39], [-1.76, 1.04, 38.32], [-10.58, 1.03, 38.35], [-2.05, 5.67, 38.36], [-12.22, 6.29, 36.08], [-1.76, 3.97, 36.08], [-3.4, 6.29, 36.07], [-11.88, 1.65, 36.08], [-3.06, 4.63, 33.8], [-11.57, -0.01, 33.79], [-1.43, 2.31, 33.79], [-2.72, -0.01, 33.8], [-1.1, 0.61, 31.52], [-4.43, 5.26, 31.59], [-1.47, 5.24, 31.57], [-9.95, 0.65, 31.52], [-1.34, 3.57, 28.94], [-11.88, 5.97, 29.36], [-11.31, 1.35, 29.18], [-2.9, 5.9, 29.4], [-5.02, 2.76, 40.56], [-6.13, 0.35, 40.67], [-3.3, 0.39, 40.63], [-2.07, 2.68, 40.62], [-7.62, 1.02, 38.39], [-6.34, 3.36, 38.32], [-3.38, 3.35, 38.35], [-4.67, 1.03, 38.36], [-3.06, 1.65, 36.08], [-6.34, 6.29, 36.08], [-6.01, 1.65, 36.07], [-4.69, 3.97, 36.08], [-5.68, -0.01, 33.8], [-4.37, 2.31, 33.79], [-6.01, 4.63, 33.79], [-7.3, 2.31, 33.8], [-5.72, 2.93, 31.46], [-7.01, 0.6, 31.56], [-4.06, 0.61, 31.49], [-2.73, 2.9, 31.58], [-5.7, 5.72, 29.21], [-2.52, 1.14, 29.14], [-4.03, 3.47, 29.45], [-5.43, 1.16, 29.24]], "largest_force_eV_per_A": 0.078}, "run_times": ["structure search with the learned potential PET-MAD and D3 (177 atoms): 258 s on 16 vCPUs (Intel Xeon).", "r²SCAN+rVV10 potentials and edges of a bulk crystal in our DFT code (5 atoms): 6 s on 16 vCPUs (AMD EPYC).", "HSE06 band edges of a bulk crystal in our DFT code (5 atoms): 7 s on 16 vCPUs (AMD EPYC).", "r²SCAN+rVV10 relaxation of a slab in our DFT code, 3 runs (72 to 177 atoms): 55 to 903 s each on 16 vCPUs (Intel Xeon).", "r²SCAN+rVV10 single point of a slab in our DFT code (177 atoms): 264 s on 60 vCPUs (Intel Xeon).", "r²SCAN+rVV10 single point of a slab in our DFT code, 2 runs (72 to 105 atoms): 69 to 87 s each on 16 vCPUs (AMD EPYC, Intel Xeon)."]}